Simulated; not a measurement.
{"series": "Ordered monolayers: R = 1H,1H,2H,2H-perfluorohexyl; bare Rh(111); 2.68 molecules per nm²", "what_changes": "the head", "about": "These values are gathered from the members' own records, and the series may have further members that aren't given here. A pair of members is compared in the methods that have both. The methods disagree on it if two put it in opposite orders, each by more than any stated margin, and it's otherwise too close to tell if one is within that margin. Signs are counted likewise. A percentage is null where the mean size is within the margin. Agreement between methods doesn't show that they're right.", "quantities": [{"quantity": "the energy of the equation, per molecule, in eV", "methods_and_checks": ["Plane-wave PAW DFT in VASP 6.6.1, at 0 K with no vibrations. rev-vdW-DF2 relaxed the structures, and r²SCAN+rVV10, optB88-vdW and BEEF-vdW are single points on those. These calculations missed our marks against measured monolayers, as their changes of work function are off by 69 to 87%, mostly too negative, and their energies are unchecked. A second, harder search of 55 random layers found a packing over 0.1 eV lower for 3 of them, by up to 0.3 eV (16%). It moved their changes of work function, which depend strongly on the packing, by about 0.14 eV (12%) on average, and by up to 1.6 eV."], "members": [{"member": "R–COOH → RCOO* + ½ H₂", "rev-vdW-DF2": -1.25, "r²SCAN+rVV10": -1.52, "optB88-vdW": -1.57, "BEEF-vdW": -1.05}, {"member": "R–PO(OH)₂ → RPO₃H* + ½ H₂", "rev-vdW-DF2": -1.68, "r²SCAN+rVV10": -2.05, "optB88-vdW": -2.04, "BEEF-vdW": -1.37}, {"member": "R–SH → RS* + ½ H₂", "rev-vdW-DF2": -2.42, "r²SCAN+rVV10": -2.7, "optB88-vdW": -2.61, "BEEF-vdW": -2.02}], "agreement": {"margin": 0.1, "all methods": {"on_each_member's_sign": {"agree": 3, "disagree": 0}, "on_each_pair's_order": {"agree": 3, "disagree": 0}}, "r²SCAN+rVV10 against rev-vdW-DF2": {"on_each_member's_sign": {"agree": 3, "disagree": 0}, "on_each_pair's_order": {"agree": 3, "disagree": 0}, "mean_difference": -0.307, "mean_absolute_difference_as_percent_of_the_mean_size": 17.2, "mean_absolute_difference_in_changes_between_members_as_percent_of_their_mean_size": 8.5}, "optB88-vdW against rev-vdW-DF2": {"on_each_member's_sign": {"agree": 3, "disagree": 0}, "on_each_pair's_order": {"agree": 3, "disagree": 0}, "mean_difference": -0.29, "mean_absolute_difference_as_percent_of_the_mean_size": 16.3, "mean_absolute_difference_in_changes_between_members_as_percent_of_their_mean_size": 14.5}, "BEEF-vdW against rev-vdW-DF2": {"on_each_member's_sign": {"agree": 3, "disagree": 0}, "on_each_pair's_order": {"agree": 3, "disagree": 0}, "mean_difference": 0.303, "mean_absolute_difference_as_percent_of_the_mean_size": 17.0, "mean_absolute_difference_in_changes_between_members_as_percent_of_their_mean_size": 17.1}}}, {"quantity": "the change of work function, in eV", "methods_and_checks": ["Plane-wave PAW DFT in VASP 6.6.1, at 0 K with no vibrations. rev-vdW-DF2 relaxed the structures, and r²SCAN+rVV10, optB88-vdW and BEEF-vdW are single points on those. These calculations missed our marks against measured monolayers, as their changes of work function are off by 69 to 87%, mostly too negative, and their energies are unchecked. A second, harder search of 55 random layers found a packing over 0.1 eV lower for 3 of them, by up to 0.3 eV (16%). It moved their changes of work function, which depend strongly on the packing, by about 0.14 eV (12%) on average, and by up to 1.6 eV."], "members": [{"member": "R–COOH → RCOO* + ½ H₂", "rev-vdW-DF2": -0.5, "r²SCAN+rVV10": -0.45, "optB88-vdW": -0.46, "BEEF-vdW": -0.32}, {"member": "R–PO(OH)₂ → RPO₃H* + ½ H₂", "rev-vdW-DF2": -0.09, "r²SCAN+rVV10": -0.02, "optB88-vdW": -0.06, "BEEF-vdW": 0.09}, {"member": "R–SH → RS* + ½ H₂", "rev-vdW-DF2": -0.31, "r²SCAN+rVV10": -0.25, "optB88-vdW": -0.27, "BEEF-vdW": -0.14}], "agreement": {"margin": 0.3, "all methods": {"on_each_member's_sign": {"agree": 1, "disagree": 0, "too_close_to_tell": 2}, "on_each_pair's_order": {"agree": 1, "disagree": 0, "too_close_to_tell": 2}}, "r²SCAN+rVV10 against rev-vdW-DF2": {"on_each_member's_sign": {"agree": 1, "disagree": 0, "too_close_to_tell": 2}, "on_each_pair's_order": {"agree": 1, "disagree": 0, "too_close_to_tell": 2}, "mean_difference": 0.06, "mean_absolute_difference_as_percent_of_the_mean_size": null, "mean_absolute_difference_in_changes_between_members_as_percent_of_their_mean_size": null}, "optB88-vdW against rev-vdW-DF2": {"on_each_member's_sign": {"agree": 1, "disagree": 0, "too_close_to_tell": 2}, "on_each_pair's_order": {"agree": 1, "disagree": 0, "too_close_to_tell": 2}, "mean_difference": 0.0367, "mean_absolute_difference_as_percent_of_the_mean_size": null, "mean_absolute_difference_in_changes_between_members_as_percent_of_their_mean_size": null}, "BEEF-vdW against rev-vdW-DF2": {"on_each_member's_sign": {"agree": 1, "disagree": 0, "too_close_to_tell": 2}, "on_each_pair's_order": {"agree": 1, "disagree": 0, "too_close_to_tell": 2}, "mean_difference": 0.177, "mean_absolute_difference_as_percent_of_the_mean_size": null, "mean_absolute_difference_in_changes_between_members_as_percent_of_their_mean_size": null}}}]}